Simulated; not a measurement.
{"formula": "TaPd8Au2", "space_group": "C2/m", "property": "plasma frequency and Fermi velocity", "method": {"name": "r²SCAN", "program": "The DFT code and BoltzTraP2 26.3.1", "known_error": "In our tests on 28 metals, its plasma frequencies missed the measured ones by 13% in the median and were mostly too high, most of all in the magnets Fe and FeSn, at 1.7 and 2.6 times the measured."}, "notes": ["BoltzTraP2 interpolated the bands from 2691 irreducible k-points. The sums over the Fermi surface are at 300 K, without spin–orbit coupling. The plasma frequency is Drude's, unscreened. All electrons are taken to have one mean free path λ, which isn't calculated. Correlations that make electrons heavier are left out."], "values": {"plasma_frequency_eV": 3.39, "rms_fermi_velocity_1e5_m_per_s": 4.83, "resistivity_times_mean_free_path_1e-16_ohm_m2": 23.3, "lowest_plasma_frequency_eV": 2.77, "highest_plasma_frequency_eV": 4.06, "resistivity_times_mean_free_path_along_best_axis_1e-16_ohm_m2": 17.4, "resistivity_times_mean_free_path_along_worst_axis_1e-16_ohm_m2": 30.2}, "structure": {"cell": {"a": 14.229, "b": 3.989, "c": 6.212, "beta": 104.83}, "sites": [["Ta", "2a", 0, 0, 0], ["Pd", "4i", 0.0876, 0, 0.4416], ["Pd", "4i", 0.1773, 0, 0.9101], ["Pd", "4i", 0.3689, 0, 0.8277], ["Pd", "4i", 0.4566, 0, 0.2689], ["Au", "4i", 0.275, 0, 0.3615]], "relaxed_in": "r²SCAN", "starting_structure": "a guess, made by putting other elements into another crystal's structure, and relaxing or resizing it with learned potentials"}, "ground_state": {"method": "r²SCAN", "program": "dft", "energy_above_hull_meV_per_atom": 0, "magnetic_order": "none"}, "notes_on_the_results": {"notes": ["The plasma frequency is 4.06 eV at 10° from [101], 3.22 at 20° from c and 2.77 along b, with a root mean square of 3.39. On their own k-mesh, these sums have 0.29 states per eV and atom at the Fermi level.", "The resistivity times λ is 17.4 × 10⁻¹⁶ Ω m² at 19° from the normal to the bc plane, 26.0 at 19° from c and 30.2 along b, with a harmonic mean of 23.3."]}, "run_times": {"this_property": ["r²SCAN single point with band energies, 10 runs (11 atoms, 280 k-points): from 16 s (bands at 128 k-points) to 36 s (bands at 476 k-points) on 16 vCPUs (AMD EPYC), summing to 4.1 min.", "BoltzTraP2, band interpolation and Boltzmann transport, 4 runs (11 atoms, 6 bands): from 2 s (128 irreducible k-points) to 29 s (2,691 irreducible k-points) on 4 vCPUs (AMD EPYC), summing to 40 s.", "Together these used 68 vCPU-minutes."]}}